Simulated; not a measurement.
{"formula": "NaAc(SO4)2", "space_group": "P-1", "property": "Bader charges", "method": {"name": "r²SCAN, with Bader's analysis of the density", "program": "our DFT code", "known_error": "In our tests on over 100 crystals, our DFT code's and VASP's mean charges of an element differed by 0.01 e in the median, and by about 0.3 e at most, in perchlorates, where our DFT code's match a calculation with all the electrons."}, "notes": ["A Bader charge is not an oxidation state: in a salt it's usually smaller, and in an alloy it also counts how the atoms share the space.", "Our own script averages the atoms' charges, and gives any maximum of the density on a bond between two like atoms of a non-metal or metalloid to those atoms.", "The values leave out spin–orbit coupling.", "The remaining notes are on the crystal's structure and ground state.", "The gap in r²SCAN is typically 20 to 30% too narrow, by our tests."], "caution": "The crystal's structure or ground state is in some doubt; see the notes after the results.", "values": {"mean_charges_e": {"Na": 0.92, "Ac": 2.46, "S": 4.08, "O": -1.44}, "mean_basin_volumes_Å3": {"Na": 9.2, "Ac": 20.4, "S": 3.4, "O": 15.4}}, "structure": {"cell": {"a": 6.597, "b": 6.895, "c": 7.193, "alpha": 87.9, "beta": 88.19, "gamma": 77.23}, "sites": [["Na", "2i", 0.0793, 0.2016, 0.1532], ["Ac", "2i", 0.3776, 0.2747, 0.6785], ["S", "2i", 0.1227, 0.7007, 0.3378], ["S", "2i", 0.3928, 0.8037, 0.8252], ["O", "2i", 0.0179, 0.6238, 0.1863], ["O", "2i", 0.0337, 0.2427, 0.5106], ["O", "2i", 0.2151, 0.8682, 0.2735], ["O", "2i", 0.232, 0.9797, 0.878], ["O", "2i", 0.3022, 0.5431, 0.4042], ["O", "2i", 0.2933, 0.6368, 0.796], ["O", "2i", 0.4434, 0.2521, 0.0358], ["O", "2i", 0.4919, 0.8654, 0.6485]], "relaxed_in": "r²SCAN", "starting_structure": "a guess, made by putting other elements into another crystal's structure, and relaxing or resizing it with learned potentials"}, "ground_state": {"method": "r²SCAN", "program": "our DFT code", "energy_above_hull_meV_per_atom": 0, "magnetic_order": "none"}, "notes_on_the_results": {"notes": ["The remaining notes are on the crystal's structure and ground state.", "Learned potentials relaxed some other structures of this formula and put them higher, and DFT didn't calculate them, so one may still be lower."]}, "run_times": {"this_property": ["Our DFT code, r²SCAN single point with Bader charges (24 atoms, 140 k-points): 18 s on 16 vCPUs (AMD EPYC)."]}}